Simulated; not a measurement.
{"series": "The size of Hf on a site of Al in crystals with a gap, at the charge 0", "what_changes": "the host", "about": "These values are gathered from the members' own records, and the series may have further members that aren't given here. A pair of members is compared in the methods that have both. The methods disagree on it if two put it in opposite orders, each by more than any stated margin, and it's otherwise too close to tell if one is within that margin. Signs are counted likewise. A percentage is null where the mean size is within the margin. Agreement between methods doesn't show that they're right.", "quantities": [{"quantity": "the relaxation volume, in Å³", "methods_and_checks": ["Plane-wave PAW DFT, from supercells' stresses, with each method on its own lattice. Against measurements, and as a share of their mean size, HSE06 missed the volumes of 12 dopants in Si, Ge, GaAs and diamond by 20% on average, the pressure shifts of 16 levels in Si, Ge, GaAs and InP by 19%, and the traceless dipoles of 6 defects in Si and diamond by 26%, with every clear sign right. Most of those levels' shifts are largely the band's own. No other host was checked, and so no oxide or nitride."], "members": [{"member": "wurtzite AlN", "HSE06": 9.5, "DD-r²SCAN": 9.6, "r²SCAN": 9.6}, {"member": "α-Al2O3", "HSE06": 11.3, "DD-r²SCAN": 11.3, "r²SCAN": 11.2}, {"member": "θ-Al2O3", "HSE06": 12.0, "DD-r²SCAN": 11.9, "r²SCAN": 11.8}], "agreement": {"margin": 0.7, "all methods": {"on_each_member's_sign": {"agree": 3, "disagree": 0}, "on_each_pair's_order": {"agree": 2, "disagree": 0, "too_close_to_tell": 1}}, "DD-r²SCAN against HSE06": {"on_each_member's_sign": {"agree": 3, "disagree": 0}, "on_each_pair's_order": {"agree": 2, "disagree": 0, "too_close_to_tell": 1}, "mean_difference": 0.0, "mean_absolute_difference_as_percent_of_the_mean_size": 0.6, "mean_absolute_difference_in_changes_between_members_as_percent_of_their_mean_size": 8.0}, "r²SCAN against HSE06": {"on_each_member's_sign": {"agree": 3, "disagree": 0}, "on_each_pair's_order": {"agree": 2, "disagree": 0, "too_close_to_tell": 1}, "mean_difference": -0.0667, "mean_absolute_difference_as_percent_of_the_mean_size": 1.2, "mean_absolute_difference_in_changes_between_members_as_percent_of_their_mean_size": 12.0}}}]}